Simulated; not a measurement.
{"material": "I-42m Cu₂WS₄(001) on P-3m1 Er₂O₂Se(01-11)", "family": "junctions of semiconductors and insulators", "design": {"substrate": "Er2O2Se", "film": "Cu2WS4", "fit": 1}, "method": "One abrupt interface between two stoichiometric slabs in vacuum, at 0 K, with the film strained to the substrate. Indices are on the axes of each space group's standard setting. Each crystal was relaxed beforehand in r²SCAN+rVV10 in VASP. The learned potential PET-MAD ranked its faces and endings, and with D3 chose the arrangement, and but for magnetic metals and some other magnets set the film's thinning and inner displacements and each slab's far face, which DFT holds as they are. r²SCAN+rVV10 in our DFT code (PAW, 480 eV, dipole correction) relaxed up to 6 Å on each side of the interface, and the same atoms of each slab alone, for up to three pairs of endings. The values are those of the pair with the highest work of separation less the cost of its two cuts, which is the potential's less what the bare slabs gain in DFT. Band edges are those of the unstrained bulk crystals in HSE06, plus any spin–orbit shift from r²SCAN in VASP, lined up by the atoms' potentials in each slab's middle, and followed to the interface along any field there.", "check_against_measurements": {"summary": "The valence offsets were compared with published measurements on 103 pairs, whatever face was measured, and the conduction offsets on 40, many of them derived from measured gaps. They were 0.91 and 0.93 eV off (root mean square). Half of the valence offsets were within 0.38 eV, but 19 missed by over 1 eV, and the worst by 3.9 eV. Sorted afterwards, those with a face that is said to be made neutral by a partly filled plane, or with a warning of a field, did no better than predicting no change, and those with a gap of over 6 eV were about 1.2 eV off. The work and the dipole are unchecked. About a fifth of the library was added after this comparison: most of its magnets, ordered alloys and semimetals, every crystal of over 24 atoms, and those with Pr, Nd or a noble gas.", "properties": {"valence offset": {"bar": "missed, with a mean error in a change of 0.92 eV, against a bar of 0.35 and 1.76 for predicting no change", "least_change_taken_as_resolved": "0.95 eV"}, "conduction offset": {"bar": "missed, with a mean error in a change of 0.70 eV, against a bar of 0.35 and 1.42 for predicting no change", "least_change_taken_as_resolved": "0.95 eV"}}}, "known_limit": "Where our DFT code holds a lanthanide's 4f shell in the core, it uses pslibrary's PAW files with an added f projector. That projector was set by agreement with VASP, so a repeat in VASP isn't wholly independent. Our DFT code often warns that a k-mesh, which is shifted off Γ, lacks the crystal's symmetry. For 107 bulk crystals with that warning, the HSE06 gaps were within 0.1 eV of VASP's. Its effect on the slabs is untested.", "warnings": ["The 4f electrons of Er are held in the core, as for a trivalent atom, by pslibrary's PAW files with an added f projector that was set by agreement with VASP.", "Nothing tests how far the two crystals would react in time, or whether this interface could be grown. Other faces, endings or oxygen contents can give very different values."], "substrate": {"formula": "Er2O2Se", "space_group": "P-3m1", "lattice_lengths_A": [3.767, 3.767, 6.712], "face": "(01-11)", "cells_in_the_ending": 1, "outer_planes_before_relaxing": "O, Er₂Se at 0.9 Å, O at 1.7 Å, O at 2.9 Å", "on_the_relaxed_bare_face": "each element's outermost atom lies at a depth of 0.0 Å for O, 0.4 Å for Se and 0.6 Å for Er", "hse06_gap_eV": 2.97, "r2scan_rvv10_gap_without_spin_orbit_coupling_eV": 2.5, "spin_orbit_coupling_included": true, "bare_ionisation_energy_eV": 5.29, "bare_electron_affinity_eV": 2.31}, "film": {"formula": "Cu2WS4", "space_group": "I-42m", "lattice_lengths_A": [5.397, 5.397, 10.104], "face": "(001)", "cells_in_the_ending": 1, "outer_planes_before_relaxing": "S₂, Cu₂W at 1.3 Å, S₂ at 2.6 Å", "on_the_relaxed_bare_face": "each element's outermost atom lies at a depth of 0.0 Å for S, 1.3 Å for W and 1.3 Å for Cu", "note": "The lattice lengths are the unstrained crystal's, and the bare levels the strained film's.", "hse06_gap_eV": 2.3, "r2scan_rvv10_gap_without_spin_orbit_coupling_eV": 1.61, "spin_orbit_coupling_included": true, "bare_ionisation_energy_eV": 6.35, "bare_electron_affinity_eV": 4.05}, "fit": "4 cells of Cu₂WS₄(001) on 4 of Er₂O₂Se(01-11), with [1-10] along [2-1-10], in 112.5 Å² and 252 atoms; the film is strained by −1.3% and −2.2% in the plane and +2.4% along its normal", "values": {"valence_offset_eV": -1.33, "conduction_offset_eV": -2.0, "work_of_separation_J_per_m2": 0.4, "shortest_distance_across_A": 3.16, "interface_dipole_eV": -0.26, "alignment": "staggered (type II), with the lower conduction edge in Cu₂WS₄ and the higher valence edge in Er₂O₂Se"}, "standard_errors": {}, "definitions": {"valence_offset_eV": "The film's valence edge less the substrate's.", "conduction_offset_eV": "The film's conduction edge less the substrate's.", "work_of_separation_J_per_m2": "The energy to part the interface into two relaxed slabs, with the film still strained.", "shortest_distance_across_A": "The shortest distance between an atom of the substrate and one of the film.", "interface_dipole_eV": "How far joining raises the film's levels against the substrate's, from where a common vacuum level puts them."}, "search": ["the learned potential PET-MAD, with D3's dispersion, relaxed 32 placings, and has a work of separation of 0.49 J/m² for this one", "Er₂O₂Se ends, before relaxing and in one cell of its face, in O, Er₂Se at 0.9 Å, O at 1.7 Å, O at 2.9 Å", "Cu₂WS₄ ends, before relaxing and in one cell of its face, in S₂, Cu₂W at 1.3 Å, S₂ at 2.6 Å", "the potential has no spin, and was given Y in place of Er"], "other_endings": [], "bonding": "shortest distance across 3.16 Å (S–O, the film's atom first); contacts within 1.17 times their covalent radii and 0.7 Å of both atoms' shortest: S–Er 5.3 per nm² at 3.21–3.43 Å", "structure": {"cell_A": [[-7.534, 0.0, 0.0], [0.0, -14.925, 0.0], [0.0, 0.0, 53.76]], "symbols": "O Er Se Er O O Er Se Er O O Er Se Er O O Er Se Er O O Er Se Er O O Er Se Er O O Er Se Er O O Er Se Er O O Er Se Er O O Er Se Er O O Er Se Er O O Er Se Er O O Er Se Er O O Er Se Er O O Er Se Er O O Er Se Er O O Er Se Er O O Er Se Er O O Er Se Er O O Er Se Er O O Er Se Er O O Er Se Er O O Er Se Er O O Er Se Er O O Er Se Er O O Er Se Er O O Er Se Er O O Er Se Er O S S Cu Cu W S S S S Cu Cu W S S S S Cu Cu W S S S S Cu Cu W S S S S Cu Cu W S S S S Cu Cu W S S S S Cu Cu W S S S S Cu Cu W S S S S Cu Cu W S S S S Cu Cu W S S S S Cu Cu W S S S S Cu Cu W S S S S Cu Cu W S S S S Cu Cu W S S S S Cu Cu W S S S S Cu Cu W S S", "substrate_atoms": 140, "positions_from_the_learned_potential_A": [[-3.77, -3.04, 6.92], [-1.88, -4.03, 7.53], [-3.77, -6.37, 7.4], [-3.77, -1.1, 7.9], [-1.88, -2.05, 8.65], [-1.88, -4.58, 9.73], [-3.77, -5.57, 10.48], [-3.77, -0.31, 10.67], [-1.88, -2.56, 10.81], [-3.77, -3.56, 11.52], [-3.77, -6.01, 12.78], [-1.88, -6.98, 13.51], [-1.88, -1.76, 13.64], [-3.77, -3.99, 13.76], [-1.88, -4.97, 14.49], [-1.88, -7.43, 15.71], [-1.88, -0.95, 16.45], [-3.77, -3.18, 16.57], [-1.88, -5.42, 16.69], [-3.77, -6.4, 17.43], [-1.88, -1.4, 18.65], [-3.77, -2.37, 19.38], [-1.88, -4.61, 19.51], [-3.77, -6.85, 19.63], [-3.77, -0.36, 20.36], [-3.78, -2.81, 21.61], [-1.89, -3.81, 22.35], [-3.76, -6.04, 22.47], [-3.78, -0.8, 22.67], [-1.9, -1.8, 23.39], [-1.9, -4.32, 24.51], [-3.78, -5.24, 25.28], [-5.6, -7.46, 25.58], [-1.93, -2.3, 25.63], [-3.83, -3.27, 26.15], [-1.88, -10.51, 6.92], [-0.0, -11.5, 7.53], [-1.88, -13.84, 7.4], [-1.89, -8.56, 7.9], [-0.0, -9.51, 8.65], [-7.53, -12.04, 9.73], [-1.88, -13.03, 10.48], [-1.88, -7.78, 10.67], [-7.53, -10.02, 10.81], [-1.88, -11.02, 11.52], [-1.88, -13.47, 12.78], [-7.53, -14.45, 13.51], [-7.53, -9.22, 13.64], [-1.88, -11.46, 13.76], [-7.53, -12.43, 14.49], [-0.0, -14.9, 15.71], [-7.53, -8.41, 16.45], [-1.88, -10.65, 16.57], [-0.0, -12.88, 16.69], [-1.88, -13.86, 17.43], [-0.0, -8.86, 18.65], [-1.88, -9.84, 19.38], [-7.53, -12.07, 19.51], [-1.88, -14.31, 19.63], [-1.88, -7.82, 20.36], [-1.87, -10.28, 21.61], [-7.52, -11.27, 22.35], [-1.88, -13.51, 22.47], [-1.87, -8.26, 22.67], [-7.51, -9.26, 23.39], [-7.5, -11.78, 24.51], [-1.87, -12.7, 25.28], [-3.8, -14.92, 25.63], [-7.48, -9.76, 25.62], [-1.82, -10.73, 26.15], [-0.0, -3.04, 6.92], [-5.65, -4.03, 7.53], [-7.53, -6.37, 7.4], [-0.0, -1.1, 7.9], [-5.65, -2.05, 8.65], [-5.65, -4.58, 9.73], [-0.0, -5.57, 10.48], [-7.53, -0.31, 10.67], [-5.65, -2.56, 10.81], [-7.53, -3.56, 11.52], [-0.0, -6.01, 12.78], [-5.65, -6.98, 13.51], [-5.65, -1.76, 13.64], [-0.0, -3.99, 13.76], [-5.65, -4.97, 14.49], [-5.65, -7.43, 15.71], [-5.65, -0.95, 16.45], [-7.53, -3.18, 16.57], [-5.65, -5.42, 16.69], [-7.53, -6.4, 17.43], [-5.65, -1.4, 18.65], [-7.53, -2.37, 19.38], [-5.65, -4.61, 19.51], [-0.0, -6.85, 19.63], [-7.53, -0.36, 20.36], [-0.01, -2.81, 21.61], [-5.66, -3.81, 22.35], [-0.0, -6.05, 22.47], [-0.01, -0.8, 22.67], [-5.67, -1.79, 23.39], [-5.68, -4.32, 24.51], [-0.01, -5.25, 25.3], [-1.84, -7.46, 25.62], [-5.7, -2.3, 25.63], [-0.05, -3.28, 26.19], [-5.65, -10.51, 6.92], [-3.77, -11.5, 7.53], [-5.65, -13.84, 7.4], [-5.65, -8.56, 7.9], [-3.77, -9.51, 8.65], [-3.77, -12.04, 9.73], [-5.65, -13.03, 10.48], [-5.65, -7.78, 10.67], [-3.77, -10.02, 10.81], [-5.65, -11.02, 11.52], [-5.65, -13.47, 12.78], [-3.77, -14.45, 13.51], [-3.77, -9.22, 13.64], [-5.65, -11.46, 13.76], [-3.77, -12.43, 14.49], [-3.77, -14.9, 15.71], [-3.77, -8.41, 16.45], [-5.65, -10.65, 16.57], [-3.77, -12.88, 16.69], [-5.65, -13.86, 17.43], [-3.77, -8.86, 18.65], [-5.65, -9.84, 19.38], [-3.77, -12.07, 19.51], [-5.65, -14.31, 19.63], [-5.65, -7.82, 20.36], [-5.64, -10.28, 21.61], [-3.76, -11.27, 22.35], [-5.65, -13.51, 22.47], [-5.63, -8.26, 22.67], [-3.75, -9.26, 23.39], [-3.74, -11.78, 24.51], [-5.64, -12.71, 25.3], [-0.05, -0.0, 25.59], [-3.72, -9.76, 25.63], [-5.59, -10.74, 26.19], [-4.61, -14.73, 46.83], [-0.99, -14.73, 46.84], [-0.91, -12.86, 45.51], [-0.91, -1.66, 45.51], [-2.8, -14.73, 45.53], [-2.8, -12.92, 44.21], [-2.8, -1.6, 44.21], [-0.84, -14.72, 41.61], [-4.76, -14.72, 41.61], [-0.91, -1.66, 40.29], [-0.91, -12.86, 40.28], [-6.56, -14.72, 40.3], [-2.79, -1.72, 38.98], [-2.8, -12.79, 38.98], [-4.6, -14.72, 36.43], [-0.99, -14.72, 36.43], [-0.91, -12.86, 35.11], [-0.91, -1.66, 35.11], [-2.8, -14.72, 35.12], [-2.79, -12.92, 33.81], [-2.8, -1.59, 33.81], [-0.8, -14.7, 31.22], [-4.72, -14.68, 31.25], [-0.83, -1.69, 29.98], [-0.89, -12.84, 29.86], [-6.52, -14.72, 29.93], [-2.7, -1.67, 28.68], [-2.79, -12.77, 28.56], [-4.61, -7.26, 46.83], [-0.99, -7.26, 46.84], [-0.91, -5.4, 45.51], [-0.91, -9.13, 45.51], [-2.8, -7.26, 45.53], [-2.8, -5.46, 44.21], [-2.8, -9.06, 44.21], [-0.84, -7.26, 41.61], [-4.76, -7.26, 41.61], [-0.91, -9.13, 40.29], [-0.91, -5.39, 40.28], [-6.56, -7.26, 40.3], [-2.79, -9.19, 38.98], [-2.8, -5.33, 38.98], [-4.6, -7.26, 36.43], [-0.99, -7.26, 36.43], [-0.91, -5.39, 35.11], [-0.91, -9.12, 35.11], [-2.8, -7.26, 35.12], [-2.79, -5.45, 33.81], [-2.8, -9.06, 33.81], [-0.88, -7.21, 31.24], [-4.81, -7.23, 31.23], [-0.99, -9.09, 29.98], [-0.93, -5.39, 29.87], [-6.62, -7.25, 29.93], [-2.9, -9.13, 28.68], [-2.81, -5.31, 28.56], [-0.84, -3.53, 46.83], [-4.76, -3.53, 46.84], [-4.68, -1.67, 45.51], [-4.68, -5.4, 45.51], [-6.56, -3.53, 45.53], [-6.56, -1.73, 44.21], [-6.56, -5.33, 44.21], [-4.6, -3.53, 41.61], [-0.99, -3.53, 41.61], [-4.68, -5.39, 40.29], [-4.68, -1.66, 40.28], [-2.8, -3.53, 40.3], [-6.56, -5.45, 38.98], [-6.56, -1.59, 38.98], [-0.84, -3.53, 36.43], [-4.76, -3.53, 36.43], [-4.68, -1.66, 35.11], [-4.68, -5.39, 35.11], [-6.56, -3.53, 35.12], [-6.56, -1.72, 33.81], [-6.56, -5.33, 33.81], [-4.57, -3.53, 31.23], [-0.98, -3.57, 31.25], [-4.7, -5.39, 29.86], [-4.6, -1.62, 29.97], [-2.77, -3.52, 29.93], [-6.6, -5.47, 28.55], [-6.47, -1.64, 28.67], [-0.84, -11.0, 46.83], [-4.76, -11.0, 46.84], [-4.68, -9.13, 45.51], [-4.68, -12.86, 45.51], [-6.56, -10.99, 45.53], [-6.56, -9.19, 44.21], [-6.56, -12.8, 44.21], [-4.6, -10.99, 41.61], [-0.99, -10.99, 41.61], [-4.68, -12.86, 40.29], [-4.68, -9.12, 40.28], [-2.8, -10.99, 40.3], [-6.56, -12.92, 38.98], [-6.56, -9.06, 38.98], [-0.84, -10.99, 36.43], [-4.76, -10.99, 36.43], [-4.68, -9.13, 35.11], [-4.68, -12.86, 35.11], [-6.56, -10.99, 35.12], [-6.56, -9.19, 33.81], [-6.56, -12.79, 33.81], [-4.62, -11.04, 31.24], [-1.03, -11.0, 31.23], [-4.66, -12.86, 29.87], [-4.76, -9.15, 29.98], [-2.83, -10.99, 29.93], [-6.54, -12.93, 28.55], [-6.66, -9.1, 28.67]], "relaxed_positions_A": [[-3.77, -3.04, 6.92], [-1.88, -4.03, 7.53], [-3.77, -6.37, 7.4], [-3.77, -1.1, 7.9], [-1.88, -2.05, 8.65], [-1.88, -4.58, 9.73], [-3.77, -5.57, 10.48], [-3.77, -0.31, 10.67], [-1.88, -2.56, 10.81], [-3.77, -3.56, 11.52], [-3.77, -6.01, 12.78], [-1.88, -6.98, 13.51], [-1.88, -1.76, 13.64], [-3.77, -3.99, 13.76], [-1.88, -4.97, 14.49], [-1.88, -7.43, 15.71], [-1.88, -0.95, 16.45], [-3.77, -3.18, 16.57], [-1.88, -5.42, 16.69], [-3.77, -6.4, 17.43], [-1.88, -1.4, 18.65], [-3.77, -2.37, 19.38], [-1.88, -4.61, 19.51], [-3.77, -6.85, 19.63], [-3.77, -0.36, 20.36], [-3.78, -2.81, 21.58], [-1.89, -3.79, 22.29], [-3.76, -6.05, 22.42], [-3.78, -0.81, 22.6], [-1.9, -1.79, 23.32], [-1.89, -4.31, 24.42], [-3.77, -5.23, 25.14], [-5.6, -7.45, 25.55], [-1.92, -2.33, 25.49], [-3.82, -3.27, 26.02], [-1.88, -10.51, 6.92], [-0.0, -11.5, 7.53], [-1.88, -13.84, 7.4], [-1.89, -8.56, 7.9], [-0.0, -9.51, 8.65], [-7.53, -12.04, 9.73], [-1.88, -13.03, 10.48], [-1.88, -7.78, 10.67], [-7.53, -10.02, 10.81], [-1.88, -11.02, 11.52], [-1.88, -13.47, 12.78], [-7.53, -14.45, 13.51], [-7.53, -9.22, 13.64], [-1.88, -11.46, 13.76], [-7.53, -12.43, 14.49], [0.0, -14.9, 15.71], [-7.53, -8.41, 16.45], [-1.88, -10.65, 16.57], [0.0, -12.88, 16.69], [-1.88, -13.86, 17.43], [0.0, -8.86, 18.65], [-1.88, -9.84, 19.38], [-7.53, -12.07, 19.51], [-1.88, -14.31, 19.63], [-1.88, -7.82, 20.36], [-1.87, -10.27, 21.58], [-7.52, -11.26, 22.28], [-1.89, -13.51, 22.42], [-1.87, -8.27, 22.6], [-7.52, -9.25, 23.31], [-7.51, -11.77, 24.41], [-1.88, -12.69, 25.14], [-3.8, -14.9, 25.6], [-7.49, -9.78, 25.47], [-1.83, -10.73, 26.01], [-0.0, -3.04, 6.92], [-5.65, -4.03, 7.53], [-7.53, -6.37, 7.4], [-0.0, -1.1, 7.9], [-5.65, -2.05, 8.65], [-5.65, -4.58, 9.73], [-0.0, -5.57, 10.48], [-7.53, -0.31, 10.67], [-5.65, -2.56, 10.81], [-7.53, -3.56, 11.52], [0.0, -6.01, 12.78], [-5.65, -6.98, 13.51], [-5.65, -1.76, 13.64], [0.0, -3.99, 13.76], [-5.65, -4.97, 14.49], [-5.65, -7.43, 15.71], [-5.65, -0.95, 16.45], [-7.53, -3.18, 16.57], [-5.65, -5.42, 16.69], [-7.53, -6.4, 17.43], [-5.65, -1.4, 18.65], [-7.53, -2.37, 19.38], [-5.65, -4.61, 19.51], [0.0, -6.85, 19.63], [-7.53, -0.36, 20.36], [-0.01, -2.81, 21.58], [-5.66, -3.79, 22.28], [-0.0, -6.05, 22.43], [-0.01, -0.81, 22.6], [-5.67, -1.79, 23.31], [-5.68, -4.31, 24.41], [-0.0, -5.24, 25.15], [-1.84, -7.44, 25.6], [-5.69, -2.32, 25.47], [-0.04, -3.28, 26.07], [-5.65, -10.51, 6.92], [-3.77, -11.5, 7.53], [-5.65, -13.84, 7.4], [-5.65, -8.56, 7.9], [-3.77, -9.51, 8.65], [-3.77, -12.04, 9.73], [-5.65, -13.03, 10.48], [-5.65, -7.78, 10.67], [-3.77, -10.02, 10.81], [-5.65, -11.02, 11.52], [-5.65, -13.47, 12.78], [-3.77, -14.45, 13.51], [-3.77, -9.22, 13.64], [-5.65, -11.46, 13.76], [-3.77, -12.43, 14.49], [-3.77, -14.9, 15.71], [-3.77, -8.41, 16.45], [-5.65, -10.65, 16.57], [-3.77, -12.88, 16.69], [-5.65, -13.86, 17.43], [-3.77, -8.86, 18.65], [-5.65, -9.84, 19.38], [-3.77, -12.07, 19.51], [-5.65, -14.31, 19.63], [-5.65, -7.82, 20.36], [-5.64, -10.27, 21.58], [-3.76, -11.25, 22.28], [-5.65, -13.52, 22.43], [-5.64, -8.27, 22.6], [-3.75, -9.25, 23.32], [-3.76, -11.77, 24.42], [-5.64, -12.7, 25.16], [-0.05, 0.02, 25.56], [-3.73, -9.79, 25.48], [-5.61, -10.74, 26.06], [-4.61, -14.71, 46.66], [-0.99, -14.71, 46.67], [-0.91, -12.84, 45.33], [-0.91, -1.65, 45.33], [-2.8, -14.71, 45.35], [-2.8, -12.9, 44.03], [-2.8, -1.58, 44.03], [-0.84, -14.7, 41.43], [-4.76, -14.7, 41.44], [-0.91, -1.65, 40.11], [-0.91, -12.84, 40.11], [-6.56, -14.7, 40.12], [-2.79, -1.71, 38.81], [-2.8, -12.77, 38.81], [-4.6, -14.7, 36.26], [-0.99, -14.7, 36.26], [-0.91, -12.84, 34.94], [-0.91, -1.64, 34.94], [-2.8, -14.7, 34.95], [-2.79, -12.9, 33.64], [-2.8, -1.58, 33.63], [-0.82, -14.68, 31.11], [-4.71, -14.68, 31.14], [-0.85, -1.66, 29.84], [-0.9, -12.83, 29.74], [-6.52, -14.7, 29.83], [-2.72, -1.67, 28.52], [-2.79, -12.76, 28.45], [-4.61, -7.25, 46.66], [-0.99, -7.25, 46.67], [-0.91, -5.38, 45.33], [-0.91, -9.11, 45.33], [-2.8, -7.25, 45.35], [-2.8, -5.44, 44.03], [-2.8, -9.05, 44.03], [-0.84, -7.24, 41.43], [-4.76, -7.24, 41.44], [-0.91, -9.11, 40.11], [-0.91, -5.38, 40.11], [-6.56, -7.24, 40.12], [-2.79, -9.17, 38.81], [-2.8, -5.31, 38.81], [-4.6, -7.24, 36.26], [-0.99, -7.24, 36.26], [-0.91, -5.38, 34.94], [-0.91, -9.11, 34.94], [-2.8, -7.24, 34.95], [-2.79, -5.44, 33.64], [-2.8, -9.04, 33.63], [-0.88, -7.21, 31.14], [-4.77, -7.22, 31.12], [-0.97, -9.08, 29.82], [-0.93, -5.38, 29.77], [-6.6, -7.24, 29.84], [-2.87, -9.13, 28.53], [-2.8, -5.3, 28.45], [-0.84, -3.52, 46.66], [-4.76, -3.52, 46.67], [-4.68, -1.65, 45.33], [-4.68, -5.38, 45.33], [-6.56, -3.51, 45.35], [-6.56, -1.71, 44.03], [-6.56, -5.32, 44.03], [-4.6, -3.51, 41.43], [-0.99, -3.51, 41.44], [-4.68, -5.38, 40.11], [-4.68, -1.64, 40.11], [-2.8, -3.51, 40.12], [-6.56, -5.44, 38.81], [-6.56, -1.58, 38.81], [-0.84, -3.51, 36.26], [-4.76, -3.51, 36.26], [-4.68, -1.65, 34.94], [-4.68, -5.38, 34.94], [-6.56, -3.51, 34.95], [-6.56, -1.71, 33.64], [-6.56, -5.31, 33.63], [-4.59, -3.51, 31.09], [-0.97, -3.54, 31.13], [-4.69, -5.37, 29.75], [-4.62, -1.62, 29.82], [-2.77, -3.5, 29.8], [-6.59, -5.47, 28.46], [-6.5, -1.57, 28.52], [-0.84, -10.98, 46.66], [-4.76, -10.98, 46.67], [-4.68, -9.11, 45.33], [-4.68, -12.84, 45.33], [-6.56, -10.98, 45.35], [-6.56, -9.17, 44.03], [-6.56, -12.78, 44.03], [-4.6, -10.97, 41.43], [-0.99, -10.97, 41.44], [-4.68, -12.84, 40.11], [-4.68, -9.11, 40.11], [-2.8, -10.97, 40.12], [-6.56, -12.9, 38.81], [-6.56, -9.04, 38.81], [-0.84, -10.97, 36.26], [-4.76, -10.97, 36.26], [-4.68, -9.11, 34.94], [-4.68, -12.84, 34.94], [-6.56, -10.97, 34.95], [-6.56, -9.17, 33.64], [-6.56, -12.77, 33.63], [-4.62, -11.01, 31.13], [-1.0, -10.98, 31.1], [-4.66, -12.85, 29.77], [-4.74, -9.12, 29.84], [-2.82, -10.97, 29.81], [-6.53, -12.93, 28.46], [-6.62, -9.03, 28.53]], "largest_force_eV_per_A": 0.023}, "run_times": ["structure search with the learned potential PET-MAD and D3 (252 atoms): 254 s on 16 vCPUs (AMD EPYC).", "r²SCAN+rVV10 potentials and edges of a bulk crystal in our DFT code, 2 runs (5 to 7 atoms): 4 to 9 s each on 16 vCPUs (AMD EPYC).", "HSE06 band edges of a bulk crystal in our DFT code (5 atoms): 28 s on 16 vCPUs (AMD EPYC).", "HSE06 band edges of a bulk crystal in our DFT code (7 atoms): 12 s on 16 vCPUs (AMD EPYC).", "r²SCAN+rVV10 relaxation of a slab in our DFT code, 3 runs (112 to 252 atoms): 88 to 3,363 s each on 16 vCPUs (Intel Xeon).", "r²SCAN+rVV10 single point of a slab in our DFT code (252 atoms): 681 s on 60 vCPUs (Intel Xeon).", "r²SCAN+rVV10 single point of a slab in our DFT code, 2 runs (112 to 140 atoms): 159 to 162 s each on 16 vCPUs (Intel Xeon)."]}